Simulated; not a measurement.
{"reaction": "Al(N(CH3)2)3 + AlH3 → AlH(N(CH3)2)2 + AlH2(N(CH3)2)", "what": "Exchange of ligands in the gas: N(CH3)2 on Al changes places with H on the Al of AlH3.", "about": "One reaction of two uncharged molecules in the gas. The first is a precursor for atomic layer or chemical vapour deposition, a fragment of one or the product of its earlier exchanges, and the other a co-reactant, etchant, by-product or radical that it may meet. Such reactions run where doses overlap, and are only analogues of those on a surface. The reaction was listed by rule, so the same pair may react faster in another way, and its molecules may never have been made. Each is taken as a monomer, though some, such as BH3 and many of Al's, dimerise. Formulas show which atoms are joined, and no multiple bonds.", "method": {"program": "PySCF 2.15.1, in Gaussian basis sets with density fitting. Elements beyond Kr have scalar-relativistic core potentials, and lighter ones no relativity.", "search": "The learned potential OrbMol-v2 searched each molecule's shapes, conformers and spins. It sought the path from random guesses with the bonds half made, and by drawing the free molecules together, and followed each saddle down on both sides. Isomers of one complex are taken to interconvert freely.", "structures": "The lowest few forms of each molecule and the lowest path's saddles were relaxed in ωB97X-D3(BJ), in def2-TZVP with def2-SVP on C and H. So were that path's intermediates, and the reactants' complex and the deepest one where the potential binds them by over 34 kJ/mol, in one whole spin. That functional also gave the harmonic vibrations (by finite differences), the dipoles, the Mayer bond orders and the Hirshfeld charges, whose free atoms are spherical, spin-restricted Hartree–Fock ones.", "energies": "Single points on those structures in def2-TZVPD, with no counterpoise correction. ωB97M-V is the main method, and each molecule has the spin that is lowest in it. Open shells are unrestricted, and so is a singlet saddle, pair's complex or molecule with a partly filled d shell, where ωB97X-D3(BJ) finds that lower. Those states were tested for stability only in that functional, from which the others start. The d⁰ molecules of Cr, Ru and Os were tested too, unless a doubt says otherwise, but are taken as open shells only where all four functionals prefer that by 8 kJ/mol or more, since exact exchange favours it. Other singlet molecules are restricted and untested. r²SCAN has no exact exchange, and usually puts barriers too low. Spin–orbit coupling is left out, but for the levels of free O, OH and halogen atoms, which are from separate first-order PBE0 runs in our DFT code.", "thermal_terms": "Ideal gases at 1 bar, of rigid rotors with unscaled harmonic vibrations, each in one conformer. The entropy of modes under about 100 cm⁻¹ is damped by Grimme's formula. All the methods share these terms.", "rates": "Transition-state theory from the free reactants over each saddle, with Eckart's tunnelling. That is in series with their meeting, as hard spheres 5 Å across, and with the products' parting, by detailed balance with such a meeting (or for a single product, with its falling apart at kT/h). They're forward rates, in the limit of high pressure, with any complex in a steady state. An error of 10 kJ/mol changes one eightfold at 300 °C. The shared entropies' error can be tenfold too, and isn't in the spread."}, "known_errors": ["Against measurements on small molecules, ωB97M-V missed three of our five marks. Its reaction enthalpies are off by 7 kJ/mol on average (8%) in 27 cases with no transition metal, which passed, and by 20 (24%) in 14 with one, which missed. Its 16 rates of abstraction are off threefold on average, which passed. Its 12 other rates are off twentyfold, and their changes between like cases by 106%, which missed. The worst are its only two of transition metals: Ti(NMe2)4 with NH3 is ten million times too slow, for no known reason, and Fe(CO)4 with H2, which changes spin, 20,000 times too fast. Its 20 activation energies are off by 7 kJ/mol (42%), which missed. In that order CCSD(T), which lacks that Ti case, is off by 6%, 16%, elevenfold, eightfold and 21%. Four more cases have no calculated rate. Nearly all the rates are of silanes and germanes, and none is of Mo, W, Ru, Rh or Ir, nor of an exchange between centres, a silylation, an addition to an oxo or a transfer of O.", "In 47 random cases with a rate, most of them small, a separate search from other random starts gave one over ten times higher in 1 (2%), by 300,000 times, and over ten times lower in 2.", "DFT refines only the potential's lowest saddle for a stage, unless that fails. "], "molecules": {"Al(N(CH3)2)3": {"spin": "singlet", "reacting_bonds": ["Al–N 1.78 Å, order 1.11"], "charges_e": ["Al +0.58"], "dipole_D": 0.0, "symmetry_number": 6}, "AlH3": {"spin": "singlet", "reacting_bonds": ["Al–H 1.59 Å, order 0.95"], "charges_e": ["Al +0.49"], "dipole_D": 0.0, "symmetry_number": 6}, "AlH(N(CH3)2)2": {"spin": "singlet", "reacting_bonds": ["Al–H 1.58 Å, order 0.98"], "charges_e": ["Al +0.53"], "dipole_D": 0.94, "symmetry_number": 2}, "AlH2(N(CH3)2)": {"spin": "singlet", "reacting_bonds": ["Al–N 1.77 Å, order 1.20"], "charges_e": ["Al +0.49"], "dipole_D": 1.06, "symmetry_number": 2}}, "reaction_enthalpy_at_298_K_kJ_mol": {"ωB97M-V": -22.4, "PW6B95-D3(BJ)": -23.1, "PBE0-D3(BJ)": -24.4, "r²SCAN-D4": -25.5, "range": "3.1 kJ/mol, 13% of their mean size", "signs": "agree"}, "of_which_zero_point_kJ_mol": 5.2, "reaction_entropy_at_298_K_J_mol_K": 30.4, "ωB97M-V_reaction_free_energy_at_1_bar_kJ_mol": {"100 °C": -34.2, "200 °C": -37.9, "300 °C": -41.8, "400 °C": -45.7}, "paths": [{"whole_spin": "singlet", "tries": 88, "path": "The lowest found. A lower one may exist.", "stages": [{"no_barrier": "On the potential the free reactants can fall together into an intermediate with both the old and the new bonds with no barrier. ωB97X-D3(BJ) single points at 21 places on that approach, from +3 to -206 kJ/mol over those molecules in their lowest spins, show none over 4 kJ/mol, though one between two of them wouldn't show, and that functional and basis tend to bind more than ωB97M-V does."}, {"no_barrier": "On the potential the free products can fall together into an intermediate with both the old and the new bonds with no barrier. ωB97X-D3(BJ) single points at 18 places on that approach, from +4 to -185 kJ/mol over those molecules in their lowest spins, show none over 4 kJ/mol, though one between two of them wouldn't show, and that functional and basis tend to bind more than ωB97M-V does."}], "lowest_complexes_found": [{"what": "the products' complex", "enthalpy_over_the_free_reactants_at_298_K_kJ_mol": {"ωB97M-V": -250.5, "PW6B95-D3(BJ)": -248.5, "PBE0-D3(BJ)": -253.1, "r²SCAN-D4": -250.8, "range": "4.6 kJ/mol, 2% of their mean size", "signs": "agree"}, "entropy_at_298_K_J_mol_K": -176.5, "parting": ["Al–N 1.97 Å, order 0.64", "Al–H 3.96 Å, order 0.00"], "forming": ["Al–H 1.59 Å, order 0.99", "Al–N 1.95 Å, order 0.65"], "other_bonds_between_the_two": ["N–Al 1.95 Å, order 0.65"], "charge_on_the_first_reactants_atoms_e": 0.17}, {"what": "an intermediate with both the old and the new bonds", "enthalpy_over_the_free_reactants_at_298_K_kJ_mol": {"ωB97M-V": -170.2, "PW6B95-D3(BJ)": -174.1, "PBE0-D3(BJ)": -179.2, "r²SCAN-D4": -177.8, "range": "9.0 kJ/mol, 5% of their mean size", "signs": "agree"}, "entropy_at_298_K_J_mol_K": -147.4, "parting": ["Al–N 1.96 Å, order 0.65", "Al–H 1.73 Å, order 0.50"], "forming": ["Al–H 1.75 Å, order 0.46", "Al–N 1.94 Å, order 0.65"], "other_bonds_between_the_two": ["Al–Al 2.67 Å, order 0.22"], "charge_on_the_first_reactants_atoms_e": 0.07}]}], "rates": {"no_saddle": "The methods enter only by the reaction's free energy, so their agreement says nothing of the rate's error.", "°C": [100, 200, 300, 400], "log10_rate_constant_cm3_per_molecule_and_s": {"hard spheres": [-9.4, -9.3, -9.3, -9.2]}, "ωB97M-V_log10_chance_per_collision": [0.0, 0.0, 0.0, 0.0], "ωB97M-V_limited_at_300_°C_by": "the reactants' meeting, so this is only a ceiling, and the need to line up can make the real rate far lower"}, "doubts": ["Some of these results are doubtful; see the notes after them."], "notes_on_the_results": {"doubts": ["At 100 °C and 1 bar a complex's free energy in ωB97M-V is 151 kJ/mol under both the free reactants' and the products'. So once collisions have cooled it the pair can be held there, and the products may come far more slowly than this rate, which counts only free reactants."]}, "run_times": ["search over shapes, conformers and spins, with the learned potential OrbMol-v2 (28 atoms): 123 s on 16 vCPUs (AMD EPYC).", "ωB97X-D3(BJ) relaxations and vibrations, and single points in four functionals, in PySCF (28 atoms): 1,302 s on 16 vCPUs (AMD EPYC).", "search over shapes, conformers and spins, with the learned potential OrbMol-v2, 3 runs (4 to 20 atoms): 13 to 103 s each on 4 vCPUs (AMD EPYC, Intel Xeon).", "ωB97X-D3(BJ) relaxations and vibrations, and single points in four functionals, in PySCF, 2 runs (4 to 12 atoms): 15 to 282 s each on 4 vCPUs (AMD EPYC).", "ωB97X-D3(BJ) relaxations and vibrations, and single points in four functionals, in PySCF (20 atoms): 1,255 s on 8 vCPUs (Intel Xeon).", "search for a reaction's path, with the learned potential OrbMol-v2 (32 atoms): 1,613 s on 16 vCPUs (AMD EPYC).", "ωB97X-D3(BJ) single points along a path, in PySCF, 2 runs (32 atoms): 544 to 582 s each on 16 vCPUs (AMD EPYC).", "ωB97X-D3(BJ) relaxation of a complex, its vibrations, and single points in four functionals, in PySCF, 2 runs (32 atoms): 3,617 to 3,718 s each on 16 vCPUs (AMD EPYC, Intel Xeon)."]}